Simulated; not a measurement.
{"formula": "NaCmI4", "space_group": "P-1", "property": "orbital make-up of the electronic states", "method": {"name": "r²SCAN+rVV10, with Löwdin's projections of the states", "program": "our DFT code", "known_error": "In our tests on 61 crystals, our DFT code and VASP agreed within 0.05 eV on a centre and 1 point on a share nine times in ten, but another choice of orbitals often changes a share by 10 to 60% of itself, and typically moves a centre by 0.1 eV, or by 0.3 for an early metal's d and 0.7 for a metal's p."}, "notes": ["Our DFT code projects the states on free atoms' orbitals, made orthogonal by Löwdin's method, and our own script averages over energy, so counts and shares are approximate.", "A shell's centre is the mean energy of the middle 80% of its filled states, over all its element's atoms, and its marks are the means around their 10% and 90% points. Its count includes its share of the bonds, so a formally empty shell has one too.", "Energies are from the valence-band top, and states are counted down to −12 eV, or −17 for Cm 6d and I 5p. A shell may have gaps between its marks, so its centre is a mean and needn't be a level. Weight in a distant band can pull a mark far out, and the centre too.", "In reality the 5f states of Cm are much changed by spin–orbit coupling and by correlation, which are left out, so their figures are only a rough guide.", "The shares of the highest filled and the lowest empty state are means over any states that are degenerate with them. Those within 0.3 eV can differ, since a flatter band nearby can outweigh that state.", "The rest of the states lies in shells that aren't named, such as most elements' outer s, or in no orbital, as between the atoms. Most metals' empty p shells aren't projected on, so their neighbours' counts and shares take in part of that weight.", "The d shell of Cm is wide enough to take in part of the neighbours' states, so its weight in the filled states can be too high.", "These states are calculated without spin–orbit coupling, which would split I 5p.", "The remaining notes are on the crystal's structure and ground state.", "Nearly all the compounds of Cm from which the hull is built are copies of like elements' compounds, so a missing competing phase is likelier than usual.", "The gap of a halide in r²SCAN+rVV10 is typically 25 to 35% too narrow, by our tests.", "With spin–orbit coupling a gap in r²SCAN+rVV10 is usually too narrow, so it needn't be nearer the real one than the gap without.", "r²SCAN+rVV10 can choose the wrong magnetic order, or give one to a crystal that really has none."], "caution": "The crystal's structure or ground state is in some doubt; see the notes after the results.", "values": {"filled_shells": {"Cm 6d": {"electrons_per_atom": 1.9, "centre_eV": null, "lower_mark_eV": null, "upper_mark_eV": -0.8}, "Cm 5f": {"electrons_per_atom": 7.1, "centre_eV": -2.83, "lower_mark_eV": -3.0, "upper_mark_eV": -2.3}, "I 5p": {"electrons_per_atom": 5.4, "centre_eV": -1.47, "lower_mark_eV": -2.9, "upper_mark_eV": -0.3}}, "shares_within_0.3_eV_of_the_valence_band_top_percent": {"I 5p": 95, "Cm 5f": 2, "Cm 6d": 2, "the rest": 1}, "shares_within_0.3_eV_of_the_conduction_band_bottom_percent": {"Cm 5f": 95, "I 5p": 2, "Cm 6d": 1, "the rest": 2}, "shares_of_the_highest_filled_state_percent": {"I 5p": 96, "Cm 5f": 3, "the rest": 1}, "shares_of_the_lowest_empty_state_percent": {"Cm 5f": 98, "the rest": 2}}, "structure": {"cell": {"a": 7.399, "b": 7.727, "c": 7.999, "alpha": 91.46, "beta": 87.79, "gamma": 80.71}, "sites": [["Na", "2i", 0.2249, 0.162, 0.0648], ["Cm", "2i", 0.2062, 0.6943, 0.44], ["I", "2i", 0.0596, 0.5139, 0.7582], ["I", "2i", 0.0999, 0.0119, 0.7115], ["I", "2i", 0.4049, 0.7653, 0.116], ["I", "2i", 0.4245, 0.2975, 0.3883]], "relaxed_in": "r²SCAN+rVV10", "starting_structure": "a guess, made by putting other elements into another crystal's structure, with its cell estimated from like compounds, by learned potentials and a fit to DFT's volumes"}, "ground_state": {"method": "r²SCAN+rVV10", "program": "our DFT code", "energy_above_hull_meV_per_atom": 37, "magnetic_order": "antiferromagnetic"}, "notes_on_the_results": {"notes": ["Part of Cm 6d lies far down, among the s bands, which pull its lower mark down to −11.5 eV, and can pull its centre too, which comes out at −3.04 eV, so neither is given as a value.", "The remaining notes are on the crystal's structure and ground state.", "The ground state's band edges weren't searched for again with spin–orbit coupling, so its gap with that may be too wide."]}, "run_times": {"this_property": ["Our DFT code, r²SCAN+rVV10 single point with density of states (24 atoms, 48 k-points, 224-point k-mesh for the density of states, spin-polarised): 6.8 min on 16 vCPUs (Intel Xeon)."]}}